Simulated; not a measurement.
{"property": "nucleation of a metal on a surface: a small cluster, flat against heaped", "metal": "Rh", "atoms": 6, "substrate": "bare α-MoO₃(010)", "series": ["Rh clusters on bare α-MoO₃(010), by the number of atoms", "Clusters of 6 atoms on bare α-MoO₃(010), by the metal", "Clusters of 6 Rh atoms, by the substrate"], "slab": "The slab was cut from the bulk crystal, with one double layer of octahedra, of which the lower Mo and two in three of their O are held. Its cell has 72 atoms. The face's indices are those of the setting Pbnm. The slab is one sheet. A metal can give electrons to this oxide's low empty band. Its energies would then depend more on the cell, the k-mesh and any self-trapping, which weren't tested here.", "method": "Plane-wave PAW DFT, with a dipole correction, a 2×2 k-mesh shifted off Γ and 0.03 eV of Gaussian smearing, from which the energies are extrapolated to none. r²SCAN+rVV10 (cutoff 570 eV) chose the structures. PBEsol (510 eV) and rev-vdW-DF2 (510 eV) relaxed those again wherever they give a value, with no wider search. All are on r²SCAN+rVV10's lattice. HSE06+D3(BJ) (510 eV) gives single points on r²SCAN+rVV10's structures. In the DFT code each final energy had a search for lower electronic states with collinear spins, which doesn't try every magnetic order. There is no spin–orbit, zero-point or thermal term, and no vibrations were calculated. The free atom is in each method's lowest state, which needn't be the real atom's.", "search": "The learned potentials PET-MAD-S v1.6.0 and PET-OMat-S v1.0.0 (with D3) and a third one relaxed 490 random, grown and altered starts, and any that split or came within 4.3 Å of its periodic image was dropped. r²SCAN+rVV10 at 450 eV on a 1×1 k-mesh shifted off Γ began to relax 24 of their low structures, and went on with 6, of which 2 had the full settings. A potential also chose some of the relaxations' steps, but every structure here ends on DFT's own forces (at most 0.06 eV/Å, or 0.08 in the other relaxed methods).", "definitions": "A cluster is heaped if an atom sits on top of others, or stands over 1.2 Å above one and clearly further from the slab, so an upright one counts. Any other is called flat, and can be tilted, puckered or even three-dimensional. Either may be a saddle. One under which a bond of the slab has parted counts apart, as reacted. Reactions, alloying and defects weren't searched for. But for their difference, the energies are of the lower of flat and heaped, and a positive binding is a gain.", "known_errors": "This method missed our own marks against measurements. In r²SCAN+rVV10, dimers' binding on metals had a median error of 47% (0.09 eV; always guessing the measured median gives 34%), too strong in 6 of 14, with the right sign in 10 of 11 changes over 0.1 eV. Lone atoms' binding, nearly all on metals, had a median error of 26% (0.53 eV; always guessing the measured median gives 15%), too strong in 21 of 26, with the right sign in 48 of 62 changes over 0.1 eV. Whether the flat cluster of six is the lower gave the observed wetting in 50 of 59 pairs, and wrongly said 'wets' in 9 and 'does not wet' in 0, while guessing that metals alone are wetted gets 50. No nitride, silica or passivated face was among these. A search of twice the effort from another seed, on 25 random pairs of this sort, ended over 0.1 eV lower for 8 of 129 structures and as much higher for 1 (by at most 1.2 eV, or 11% of that one's binding against free atoms). It found 6 forms that the first hadn't, and missed 3. With a denser mesh (and a metal one layer thicker) or a wider sheet, the binding per atom of 12 clusters of four against free atoms moved by at most 0.09 eV (2%). Heaped less flat moved by at most 0.11 eV (10% of its mean size), but for one case whose new search missed the lowest heap, by 2.0 eV.", "doubts": ["Some of these results are doubtful; see the notes after them."], "note": "Its heaped form reaches 2.3 Å deeper than the flat one, into the surface or a hollow of it, and so isn't a mound on top.", "energies_eV": {"heaped less flat, for the whole cluster (positive if flat is lower)": {"r²SCAN+rVV10": 0.13, "PBEsol": 0.07, "rev-vdW-DF2": 0.29, "HSE06+D3(BJ)": -0.49}, "binding per atom, against lone adatoms": {"r²SCAN+rVV10": 0.38, "PBEsol": 0.53, "rev-vdW-DF2": 0.48, "HSE06+D3(BJ)": 0.25}, "binding of the last atom, against a lone adatom": {"r²SCAN+rVV10": 0.36, "PBEsol": 0.29, "rev-vdW-DF2": 0.48}, "energy per atom over the bulk metal": {"r²SCAN+rVV10": 1.92, "PBEsol": 1.92, "rev-vdW-DF2": 1.87}, "binding per atom, against free atoms": {"r²SCAN+rVV10": 3.87, "PBEsol": 4.76, "rev-vdW-DF2": 4.24, "HSE06+D3(BJ)": 3.15}, "binding against two clusters, of 4 and 2 atoms": {"r²SCAN+rVV10": 0.34, "PBEsol": 0.42, "rev-vdW-DF2": 0.55, "HSE06+D3(BJ)": 0.22}, "binding against two clusters, of 3 and 3 atoms": {"r²SCAN+rVV10": 0.77, "PBEsol": 0.74, "rev-vdW-DF2": 0.73}}, "agreement_on_the_sign": {"heaped less flat, for the whole cluster (positive if flat is lower)": "the methods disagree", "binding per atom, against lone adatoms": "all 4 methods agree"}, "structures_in_r²SCAN+rVV10": {"surface_cell_ang": [[11.04, 0.0], [0.0, 11.71]], "flat": {"shape": "planar", "raised_atoms": 0, "distances_between_neighbours_ang": [2.43, 2.47, 2.48, 2.5, 2.51, 2.61, 2.64, 2.64, 2.69], "each_atom's_nearest_in_the_slab_ang": ["O 1.99", "O 2.01, O 2.15", "O 1.99, O 2.00", "O 1.99", "O 2.01, O 2.14", "O 1.98, O 2.00"], "heights_over_the_clean_slab's_highest_atom_but_H_ang": [0.44, 0.46, 0.23, 0.45, 0.5, 0.27], "largest_move_of_a_slab_atom_but_H_ang": 0.88, "bader_charge_e": 2.1, "atoms'_Hirshfeld_moments_muB": [0.0, 0.0, 0.0, 0.0, 0.0, 0.0], "moment_of_the_cell_muB": 0.0, "highest_filled_and_lowest_empty_level_on_the_mesh_from_the_vacuum_eV": [-5.74, -5.26], "binding_within_the_cluster_lifted_off_and_frozen_eV": 13.9, "binding_of_that_frozen_cluster_to_the_slab_eV": 9.3, "distance_to_its_periodic_image_ang": 4.8, "atoms_from_its_middle_ang": ["Rh 0.78 -0.94 0.05", "Rh -1.67 -1.34 0.07", "Rh -0.12 -3.47 -0.16", "Rh -0.75 0.95 0.06", "Rh 1.71 1.39 0.10", "Rh 0.05 3.43 -0.12"], "nearest_slab_atoms_ang": ["O -1.90 3.73 -0.23", "O 2.64 -0.35 -0.31", "O -2.62 0.38 -0.32", "O 1.83 -3.83 -0.25", "O -2.12 -3.41 -0.31", "O 2.04 3.47 -0.24", "Mo 1.84 0.15 -2.03", "Mo -1.84 0.14 -2.10", "Mo -1.80 -3.74 -2.13", "Mo 1.74 3.90 -2.04", "O 0.01 -4.10 -2.77", "Mo 1.78 -3.77 -2.04", "O -0.05 3.81 -2.79", "O 1.77 1.86 -2.55", "Mo -1.82 4.00 -1.99", "O -1.83 -2.08 -2.57", "O -1.86 1.88 -2.37", "O 1.86 -2.06 -2.32", "O 0.00 -0.19 -2.66", "O 1.75 5.65 -1.99"]}, "heaped": {"shape": "three-dimensional", "raised_atoms": 1, "distances_between_neighbours_ang": [2.43, 2.47, 2.49, 2.53, 2.54, 2.63, 2.65], "each_atom's_nearest_in_the_slab_ang": ["O 1.98, O 1.99, O 2.00, O 2.01, O 2.26", "O 2.01", "O 2.00, O 2.02", "O 1.98, O 2.04", "O 2.05, O 2.09", "O 2.08, O 2.08, O 2.37"], "heights_over_the_clean_slab's_highest_atom_but_H_ang": [-2.09, 0.46, 0.34, 0.4, 0.45, 0.33], "largest_move_of_a_slab_atom_but_H_ang": 0.96, "bader_charge_e": 3.09, "atoms'_Hirshfeld_moments_muB": [0.0, 0.5, 0.2, -0.1, 0.2, 0.1], "moment_of_the_cell_muB": 0.0, "work_function_eV": 5.16, "binding_within_the_cluster_lifted_off_and_frozen_eV": 12.89, "binding_of_that_frozen_cluster_to_the_slab_eV": 10.19, "distance_to_its_periodic_image_ang": 6.2, "atoms_from_its_middle_ang": ["Rh 2.37 0.27 -2.07", "Rh 0.13 -0.44 0.48", "Rh -1.56 -2.32 0.36", "Rh -0.90 2.01 0.42", "Rh -2.46 0.00 0.47", "Rh 2.43 0.47 0.35"], "nearest_slab_atoms_ang": ["O 1.06 2.02 0.12", "O 0.39 0.31 -1.99", "O 4.36 0.37 -2.03", "O -3.48 -1.76 0.28", "O 2.21 -1.72 -2.09", "O 0.45 -2.41 0.29", "O 2.43 2.28 -2.20", "O -2.94 2.04 0.44", "O 3.73 -1.12 0.04", "O 2.33 0.25 -4.33", "O 4.09 2.14 0.08", "Mo 0.27 -1.89 -1.54", "Mo 0.44 2.30 -1.69", "Mo -3.15 -1.35 -1.56", "Mo 4.18 -1.59 -1.59", "O -3.24 0.38 -2.08", "Mo -3.00 2.35 -1.40", "O -1.42 -1.61 -2.36", "O -1.37 2.28 -2.34", "O -3.13 -3.50 -1.81", "Mo 4.34 2.46 -1.58", "Mo 2.33 1.98 -4.55", "O 4.16 -1.67 -3.86", "O 0.36 -3.67 -1.92", "O 0.52 2.25 -3.93", "O 4.18 2.27 -3.97", "Mo 2.33 -1.92 -4.55", "O 0.49 4.14 -1.70", "O 0.50 -1.68 -4.00"]}}, "states_in_HSE06+D3(BJ)": {"flat": {"moment_of_the_cell_muB": 0.0, "highest_filled_and_lowest_empty_level_on_the_mesh_from_the_vacuum_eV": [-6.29, -5.0]}, "heaped": {"moment_of_the_cell_muB": 0.0, "highest_filled_and_lowest_empty_level_on_the_mesh_from_the_vacuum_eV": [-5.49, -5.26]}, "clean slab": {"band_edges_from_the_vacuum_on_a_2x2_mesh_through_Gamma_eV": [-9.62, -6.35]}, "D3's_part_of_heaped_less_flat_which_can_jump_with_coordination_eV": -0.7}, "lone_adatom": {"binding_against_the_free_atom_eV": {"r²SCAN+rVV10": 3.49, "PBEsol": 4.23, "rev-vdW-DF2": 3.76, "HSE06+D3(BJ)": 2.91}, "in_r²SCAN+rVV10": {"each_atom's_nearest_in_the_slab_ang": ["O 1.94, O 1.94"], "heights_over_the_clean_slab's_highest_atom_but_H_ang": [0.2], "largest_move_of_a_slab_atom_but_H_ang": 0.25, "bader_charge_e": 0.61, "atoms'_Hirshfeld_moments_muB": [0.9], "moment_of_the_cell_muB": 1.0, "highest_filled_and_lowest_empty_level_on_the_mesh_from_the_vacuum_eV": [-7.09, -6.12]}}, "free_atom's_unpaired_electrons": {"r²SCAN+rVV10": 3.0, "PBEsol": 3.0, "rev-vdW-DF2": 3.0, "HSE06+D3(BJ)": 3.0}, "bulk_metal_cohesive_energy_eV": {"r²SCAN+rVV10": 5.79, "PBEsol": 6.67, "rev-vdW-DF2": 6.11}, "clean_slab_in_r²SCAN+rVV10": {"band_edges_from_the_vacuum_on_a_2x2_mesh_through_Gamma_eV": [-8.91, -6.58]}, "other_runs": "Those of the lone adatom, the clean slab and the other references are in this pair's record of two atoms, and each smaller cluster's in its own.", "notes_on_the_results": {"doubts": ["An atom of the heaped cluster of 5 lies 1.9 Å below the slab's highest atom but H, and so in the surface or a hollow of it.", "An atom of the heaped cluster lies 2.1 Å below the slab's highest atom but H, and so in the surface or a hollow of it.", "The lowest clusters of 4 and 5 lie at another depth than this size's, by over 1.5 Å. So a binding that counts from such a one includes a change of place, and can be large and of either sign.", "The program questioned the state or energy of the lone adatom in HSE06+D3(BJ) (dispersion_reference_change), the flat cluster in HSE06+D3(BJ) (dispersion_reference_change), the heaped cluster in HSE06+D3(BJ) (dispersion_reference_change) and the clean slab in HSE06+D3(BJ) (dispersion_reference_change)."]}, "run_times": ["relaxations with a learned potential, and not DFT, 5 runs (78 atoms): 2 to 16 s each on one shared H100.", "search for a cluster's structures on the learned potential PET-MAD-S v1.6.0 (78 atoms): 1,019 s on 8 vCPUs (AMD EPYC).", "search for a cluster's structures on the learned potential PET-OMat-S v1.0.0 (78 atoms): 531 s on 8 vCPUs (AMD EPYC).", "r²SCAN+rVV10 points of a first look at a cluster, in the DFT code, 11 runs (78 atoms): 170 to 1,054 s each on 8 vCPUs (AMD EPYC, Intel Xeon).", "r²SCAN+rVV10 points of a first look at a cluster (first steps chosen on PET-MAD-S v1.6.0, corrected to them), in the DFT code, 7 runs (78 atoms): 275 to 693 s each on 8 vCPUs (AMD EPYC, Intel Xeon).", "r²SCAN+rVV10 points of a first look at a cluster (first steps chosen on PET-OMat-S v1.0.0, corrected to them), in the DFT code, 6 runs (78 atoms): 197 to 888 s each on 8 vCPUs (AMD EPYC, Intel Xeon).", "r²SCAN+rVV10 points that relax a cluster (first steps chosen on PET-OMat-S v1.0.0, corrected to them), in the DFT code, 4 runs (78 atoms): 828 to 2,661 s each on 8 vCPUs (AMD EPYC, AMD EPYC 9755, Intel Xeon).", "r²SCAN+rVV10 points that relax a cluster (first steps chosen on PET-MAD-S v1.6.0, corrected to them), in the DFT code, 2 runs (78 atoms): 781 to 1,102 s each on 8 vCPUs (Intel Xeon).", "r²SCAN+rVV10 points that relax a cluster, with the search for lower states (first steps chosen on PET-OMat-S v1.0.0, corrected to them), in the DFT code (78 atoms): 1,349 s on 16 vCPUs (Intel Xeon).", "r²SCAN+rVV10 points that relax a cluster, with the search for lower states (first steps chosen on PET-MAD-S v1.6.0, corrected to them), in the DFT code (78 atoms): 2,090 s on 16 vCPUs (Intel Xeon).", "PBEsol points that relax a cluster, with the search for lower states (first steps chosen on PET-OMat-S v1.0.0, corrected to them), in the DFT code (78 atoms): 353 s on 16 vCPUs (AMD EPYC).", "rev-vdW-DF2 points that relax a cluster, with the search for lower states (first steps chosen on PET-OMat-S v1.0.0, corrected to them), in the DFT code (78 atoms): 148 s on 16 vCPUs (AMD EPYC).", "HSE06+D3(BJ) single point of a cluster on its slab, with the search for lower states, in the DFT code, 2 runs (78 atoms): 9,917 to 11,734 s each on 32 vCPUs (AMD EPYC 9755, Intel Xeon).", "r²SCAN+rVV10 single points of a cluster lifted off its slab, with the search for lower states, in the DFT code, 2 runs (6 atoms): 1,601 to 1,627 s each on 8 vCPUs (AMD EPYC 9755, Intel Xeon).", "PBEsol points that relax a cluster, with the search for lower states (first steps chosen on PET-MAD-S v1.6.0, corrected to them), in the DFT code (78 atoms): 455 s on 16 vCPUs (AMD EPYC).", "rev-vdW-DF2 points that relax a cluster, with the search for lower states (first steps chosen on PET-MAD-S v1.6.0, corrected to them), in the DFT code (78 atoms): 408 s on 16 vCPUs (AMD EPYC)."]}